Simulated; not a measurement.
{"material": "P4/nmm ZrS(001) on R-3m BaTiF₆(10-10)", "family": "metals on semiconductors and insulators", "design": {"substrate": "BaTiF6", "film": "ZrS", "fit": 1}, "method": "One abrupt interface between two stoichiometric slabs in vacuum, at 0 K, with the film strained to the substrate. Indices are on the axes of each space group's standard setting. Each crystal was relaxed beforehand in r²SCAN+rVV10 in VASP. The learned potential PET-MAD ranked its faces and endings, and with D3 chose the arrangement, and but for magnetic metals and some other magnets set the film's thinning and inner displacements and each slab's far face, which DFT holds as they are. r²SCAN+rVV10 in our DFT code (PAW, 480 eV, dipole correction) relaxed up to 6 Å on each side of the interface, and the same atoms of each slab alone, for up to three pairs of endings. The values are those of the pair with the highest work of separation less the cost of its two cuts, which is the potential's less what the bare slabs gain in DFT. Band edges are those of the unstrained bulk crystals in HSE06, plus any spin–orbit shift from r²SCAN in VASP, lined up by the atoms' potentials in each slab's middle, and followed to the interface along any field there.", "check_against_measurements": {"summary": "The barriers were compared with published measurements on 249 pairs, whatever face was measured and with a pair's two barriers related by its measured gap, and were 0.45 eV off for electrons and 0.53 for holes (root mean square), with the largest misses on wide gaps. Their differences between two substrates under one metal beat predicting none, though for electrons only narrowly without the gaps of over 5 eV, but those between two metals on one substrate didn't: they were 0.44 eV off against 0.38, though 70% of those measured at 0.2 eV or more had the right sign. The works were compared with those of 62 pairs, mostly from liquid drops on ceramics or glass and then raised by 28% (the median by which the solid metals' calculated surface energies exceed their liquids' measured surface tensions), and were 0.76 J/m² too high on average, most of all on nitrides, SiC and diamond, and their differences were worse than predicting none (1.04 against 0.54 J/m²). The dipole is unchecked. Where two metals' barriers were calculated to differ by 0.65 eV or more, the measured difference was typically a third of that, so a ranking of metals is the calculation's, and may not hold in real contacts. The 25 electron barriers that were calculated at 0.6 eV or less, with 1.5 eV or more for holes, were 0.5 eV too low on average. About a fifth of the library was added after this comparison: most of its magnets, ordered alloys and semimetals, every crystal of over 24 atoms, and those with Pr, Nd or a noble gas. Eleven electron barriers with those metals, seven of them Cr's, were then 0.77 eV off, or 0.43 without Cr on BN, which was 2.2 eV too low. Three more were stopped unfinished.", "properties": {"electron barrier": {"bar": "missed, with an error in a change of substrate of 0.63 eV, against a bar of 0.40 and 1.31 for predicting no change", "least_change_taken_as_resolved": "0.65 eV"}, "hole barrier": {"bar": "missed, with an error in a change of substrate of 0.80 eV, against a bar of 0.40 and 1.71 for predicting no change", "least_change_taken_as_resolved": "0.8 eV"}}, "failed": {"a barrier's change between two metals on one substrate": "an error of 0.44 eV, against a bar of 0.40 and 0.38 for predicting no change", "work of separation": "an error in a change of 1.04 J/m², against a bar of 0.45 and 0.54 for predicting no change"}}, "known_limit": "Against measurements of liquid metals on crystals with a gap, this method's works of separation did worse than predicting no change. They are those of ideal, clean faces, and can be many times the measured ones, above all on diamond, SiC and nitrides.", "warnings": ["Nothing tests how far the two crystals would react in time, or whether this interface could be grown. Other faces, endings or oxygen contents can give very different values."], "caution": "Some of these results are doubtful; see the notes after them.", "substrate": {"formula": "BaTiF6", "space_group": "R-3m", "lattice_lengths_A": [7.346, 7.346, 7.177], "face": "(10-10)", "cells_in_the_ending": 1, "outer_planes_before_relaxing": "F, F₂ at 0.7 Å, BaTi at 1.5 Å, F₃ at 2.2 Å (the cut goes through a plane of F₃, and leaves it partly filled, with F)", "on_the_relaxed_bare_face": "each element's outermost atom lies at a depth of 0.0 Å for F, 1.3 Å for Ti and 1.6 Å for Ba", "hse06_gap_eV": 6.64, "r2scan_rvv10_gap_without_spin_orbit_coupling_eV": 4.98, "spin_orbit_coupling_included": true, "bare_ionisation_energy_eV": 10.59, "bare_electron_affinity_eV": 3.95}, "film": {"formula": "ZrS", "space_group": "P4/nmm", "lattice_lengths_A": [3.592, 3.592, 5.526], "face": "(001)", "cells_in_the_ending": 1, "outer_planes_before_relaxing": "S, Zr at 0.6 Å, Zr at 2.7 Å", "on_the_relaxed_bare_face": "each element's outermost atom lies at a depth of 0.0 Å for S and 0.7 Å for Zr", "note": "The lattice lengths are the unstrained crystal's, and the bare levels the strained film's.", "bare_work_function_eV": 3.41}, "fit": "4 cells of ZrS(001) on 1 of BaTiF₆(10-10), with [010] along [0001], in 52.7 Å² and 120 atoms; the film is strained by +2.2% and −0.1% in the plane and −1.5% along its normal", "values": {"electron_barrier_eV": 0.56, "hole_barrier_eV": 6.07, "work_of_separation_J_per_m2": 0.51, "shortest_distance_across_A": 2.22, "interface_dipole_eV": -1.11}, "standard_errors": {"electron_barrier_eV": 0.2, "hole_barrier_eV": 0.2, "interface_dipole_eV": 0.2}, "definitions": {"electron_barrier_eV": "The substrate's conduction edge less the Fermi level.", "hole_barrier_eV": "The Fermi level less the substrate's valence edge.", "work_of_separation_J_per_m2": "The energy to part the interface into two relaxed slabs, with the film still strained.", "shortest_distance_across_A": "The shortest distance between an atom of the substrate and one of the film.", "interface_dipole_eV": "How far joining raises the film's levels against the substrate's, from where a common vacuum level puts them.", "standard_errors": "Rough allowances for tied endings, a field in a slab, charge in r²SCAN's bands or a semimetal's gap on the k-mesh. They aren't statistical, and leave out the method's own error."}, "search": ["the learned potential PET-MAD, with D3's dispersion, relaxed 32 placings, and has a work of separation of 0.59 J/m² for this one", "BaTiF₆ ends, before relaxing and in one cell of its face, in F, F₂ at 0.7 Å, BaTi at 1.5 Å, F₃ at 2.2 Å (the cut goes through a plane of F₃, and leaves it partly filled, with F)", "ZrS ends, before relaxing and in one cell of its face, in S, Zr at 0.6 Å, Zr at 2.7 Å"], "other_endings": [], "bonding": "shortest distance across 2.22 Å (Zr–F, the film's atom first); contacts within 1.17 times their covalent radii and 0.7 Å of both atoms' shortest: Zr–F 3.8 per nm² at 2.22–2.27 Å, S–Ba 1.9 per nm² at 3.47 Å", "structure": {"cell_A": [[7.177, 0.0, 0.0], [0.0, 7.346, 0.0], [0.0, 0.0, 50.4]], "symbols": "F F F Ba Ti F F F F F F Ba Ti F F F F F F Ba Ti F F F F F F Ba Ti F F F F F F Ba Ti F F F F F F Ba Ti F F F F F F Ba Ti F F F F F F Ba Ti F F F F F F Ba Ti F F F S Zr Zr S S Zr Zr S S Zr Zr S S Zr Zr S S Zr Zr S S Zr Zr S S Zr Zr S S Zr Zr S S Zr Zr S S Zr Zr S S Zr Zr S S Zr Zr S", "substrate_atoms": 72, "positions_from_the_learned_potential_A": [[4.72, 0.0, 7.18], [7.17, 1.25, 7.84], [0.01, 6.11, 7.84], [2.39, 0.0, 8.79], [6.0, 0.0, 8.51], [7.14, 3.68, 9.35], [4.88, 6.01, 9.33], [4.88, 1.34, 9.33], [2.31, 4.94, 9.88], [2.31, 2.41, 9.88], [7.06, 0.0, 10.11], [4.8, 3.68, 10.76], [1.18, 3.68, 10.7], [2.44, 0.0, 11.43], [0.13, 2.38, 11.54], [0.13, 4.97, 11.54], [4.7, 1.29, 12.15], [4.7, 6.06, 12.15], [2.38, 3.68, 12.16], [7.16, 0.0, 12.85], [3.59, 7.35, 12.93], [4.85, 3.67, 13.54], [2.46, 6.05, 13.66], [2.46, 1.29, 13.66], [7.11, 4.97, 14.28], [7.11, 2.38, 14.28], [4.72, 7.35, 14.4], [2.39, 3.67, 15.03], [5.98, 3.67, 15.03], [0.07, 7.35, 15.66], [4.85, 2.38, 15.78], [4.85, 4.97, 15.78], [2.33, 1.29, 16.4], [2.33, 6.05, 16.4], [7.11, 3.67, 16.52], [4.78, 7.35, 17.15], [1.2, 7.35, 17.15], [2.46, 3.67, 17.78], [0.07, 6.05, 17.9], [0.07, 1.29, 17.9], [4.72, 4.97, 18.52], [4.72, 2.38, 18.52], [2.33, 7.35, 18.64], [0.0, 3.67, 19.27], [3.59, 3.67, 19.27], [4.85, 7.35, 19.9], [2.46, 2.38, 20.02], [2.46, 4.97, 20.02], [7.11, 1.29, 20.64], [7.11, 6.05, 20.64], [4.72, 3.67, 20.76], [2.39, 7.34, 21.29], [5.99, 0.0, 21.35], [0.04, 3.6, 22.21], [4.9, 6.07, 22.19], [4.87, 1.27, 22.19], [2.28, 4.89, 22.7], [2.29, 2.27, 22.99], [7.17, 0.03, 22.85], [4.77, 3.67, 23.42], [1.24, 3.68, 23.65], [2.54, 7.06, 24.33], [0.11, 2.45, 24.56], [0.08, 4.97, 24.41], [4.87, 1.2, 25.07], [4.63, 5.89, 25.03], [2.45, 3.9, 25.02], [0.11, 0.0, 25.43], [3.66, 7.32, 25.77], [2.4, 6.48, 27.0], [2.58, 1.41, 26.17], [5.14, 6.98, 27.13], [1.98, 3.02, 43.22], [3.78, 4.85, 42.52], [1.99, 3.02, 40.56], [3.78, 4.85, 39.89], [1.99, 3.03, 37.59], [3.78, 4.87, 37.02], [1.99, 3.03, 34.92], [3.78, 4.87, 34.36], [1.98, 3.03, 32.05], [3.79, 4.88, 31.39], [1.94, 3.06, 29.44], [3.81, 4.75, 28.76], [5.57, 3.02, 43.22], [0.19, 4.85, 42.52], [5.58, 3.02, 40.56], [0.2, 4.85, 39.89], [5.58, 3.03, 37.59], [0.2, 4.87, 37.02], [5.58, 3.03, 34.92], [0.2, 4.87, 34.36], [5.59, 3.03, 32.07], [0.2, 4.87, 31.32], [5.62, 3.02, 29.46], [0.17, 4.86, 28.63], [1.98, 6.69, 43.22], [3.78, 1.18, 42.52], [1.99, 6.69, 40.56], [3.78, 1.18, 39.89], [1.99, 6.71, 37.59], [3.78, 1.2, 37.02], [1.99, 6.71, 34.92], [3.78, 1.2, 34.36], [1.97, 6.69, 32.03], [3.79, 1.17, 31.48], [2.05, 6.65, 29.31], [3.75, 1.29, 28.91], [5.57, 6.69, 43.22], [0.19, 1.18, 42.52], [5.58, 6.69, 40.56], [0.2, 1.18, 39.89], [5.58, 6.71, 37.59], [0.2, 1.2, 37.02], [5.58, 6.71, 34.92], [0.2, 1.2, 34.36], [5.6, 6.68, 32.04], [0.2, 1.17, 31.36], [5.51, 6.71, 29.33], [0.21, 1.2, 28.69]], "relaxed_positions_A": [[4.72, 0.0, 7.18], [7.17, 1.25, 7.84], [0.01, 6.11, 7.84], [2.39, 0.0, 8.79], [6.0, 0.0, 8.51], [7.14, 3.68, 9.35], [4.88, 6.01, 9.33], [4.88, 1.34, 9.33], [2.31, 4.94, 9.88], [2.31, 2.41, 9.88], [7.06, 0.0, 10.11], [4.8, 3.68, 10.76], [1.18, 3.68, 10.7], [2.44, 0.0, 11.43], [0.13, 2.38, 11.54], [0.13, 4.97, 11.54], [4.7, 1.29, 12.15], [4.7, 6.06, 12.15], [2.38, 3.68, 12.16], [7.16, 0.0, 12.85], [3.59, 7.35, 12.93], [4.85, 3.67, 13.54], [2.46, 6.05, 13.66], [2.46, 1.29, 13.66], [7.11, 4.97, 14.28], [7.11, 2.38, 14.28], [4.72, 7.35, 14.4], [2.39, 3.67, 15.03], [5.98, 3.67, 15.03], [0.07, 7.35, 15.66], [4.85, 2.38, 15.78], [4.85, 4.97, 15.78], [2.33, 1.29, 16.4], [2.33, 6.05, 16.4], [7.11, 3.67, 16.52], [4.78, 7.35, 17.15], [1.2, 7.35, 17.15], [2.46, 3.67, 17.78], [0.07, 6.05, 17.9], [0.07, 1.29, 17.9], [4.72, 4.97, 18.52], [4.72, 2.38, 18.52], [2.33, 7.35, 18.64], [0.0, 3.67, 19.27], [3.59, 3.67, 19.27], [4.85, 7.35, 19.9], [2.46, 2.38, 20.02], [2.46, 4.97, 20.02], [7.11, 1.29, 20.64], [7.11, 6.05, 20.64], [4.72, 3.67, 20.76], [2.4, 7.34, 21.39], [5.98, 0.0, 21.37], [0.03, 3.61, 22.16], [4.88, 6.05, 22.16], [4.83, 1.27, 22.16], [2.28, 4.89, 22.66], [2.28, 2.3, 22.98], [7.15, 0.06, 22.86], [4.77, 3.66, 23.46], [1.22, 3.71, 23.63], [2.47, 7.1, 24.21], [0.07, 2.49, 24.53], [0.04, 5.02, 24.34], [4.83, 1.26, 24.99], [4.57, 5.89, 24.93], [2.4, 3.94, 25.01], [0.09, 0.05, 25.44], [3.62, 7.34, 25.67], [2.3, 6.44, 26.86], [2.51, 1.43, 26.11], [5.1, 7.0, 27.03], [1.9, 3.0, 43.0], [3.69, 4.84, 42.31], [1.9, 3.0, 40.35], [3.7, 4.84, 39.68], [1.9, 3.02, 37.38], [3.7, 4.85, 36.81], [1.9, 3.02, 34.71], [3.7, 4.85, 34.15], [1.93, 2.95, 31.81], [3.71, 4.88, 31.38], [1.83, 3.14, 29.24], [3.77, 4.7, 28.72], [5.49, 3.0, 43.0], [0.1, 4.84, 42.31], [5.49, 3.0, 40.35], [0.11, 4.84, 39.68], [5.49, 3.02, 37.38], [0.11, 4.85, 36.81], [5.49, 3.02, 34.71], [0.11, 4.85, 34.15], [5.51, 3.06, 31.87], [0.14, 4.83, 31.29], [5.58, 3.02, 29.3], [0.06, 4.88, 28.57], [1.9, 6.67, 43.0], [3.69, 1.16, 42.31], [1.9, 6.67, 40.35], [3.7, 1.16, 39.68], [1.9, 6.69, 37.38], [3.7, 1.18, 36.81], [1.9, 6.69, 34.71], [3.7, 1.18, 34.15], [1.9, 6.71, 31.78], [3.87, 1.09, 31.48], [2.02, 6.52, 29.11], [3.64, 1.26, 28.92], [5.49, 6.67, 43.0], [0.1, 1.16, 42.31], [5.49, 6.67, 40.35], [0.11, 1.16, 39.68], [5.49, 6.69, 37.38], [0.11, 1.18, 36.81], [5.49, 6.69, 34.71], [0.11, 1.18, 34.15], [5.55, 6.58, 31.88], [-0.01, 1.14, 31.39], [5.39, 6.66, 29.2], [0.17, 1.14, 28.73]], "largest_force_eV_per_A": 0.079}, "notes_on_the_results": {"warnings": ["BaTiF₆'s bare levels, and so the dipole, are those of its partly filled plane, and may be far from a real surface's. So may the line-up, where the crystals hardly bond.", "The Fermi level has reached r²SCAN's own conduction band, whose carriers hold it back, so the barriers are less sure. The edges are read just behind the relaxed atoms."]}, "run_times": ["structure search with the learned potential PET-MAD and D3 (120 atoms): 313 s on 16 vCPUs (AMD EPYC).", "r²SCAN+rVV10 potentials and edges of a bulk crystal in our DFT code (8 atoms): 5 s on 16 vCPUs (AMD EPYC).", "HSE06 band edges of a bulk crystal in our DFT code (8 atoms): 7 s on 16 vCPUs (AMD EPYC).", "r²SCAN+rVV10 relaxation of a slab in our DFT code, 3 runs (48 to 120 atoms): 37 to 1,062 s each on 16 vCPUs (AMD EPYC).", "r²SCAN+rVV10 single point of a slab in our DFT code, 3 runs (48 to 120 atoms): 45 to 339 s each on 16 vCPUs (AMD EPYC, Intel Xeon)."]}